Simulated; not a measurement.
{"formula": "In2SnO5", "space_group": "Cmcm", "property": "band gap", "method": {"name": "HSE06, without phonons or spin–orbit coupling, but for the values that name the coupling", "program": "dft", "known_error": "In our tests on 31 oxides and halides of Zn, Cd, Ga, In, Ge, Sn or Sb, HSE06's gap was nearly always narrower than the measured one, by 0.55 eV on average."}, "notes": ["HSE06's band edges were sought on its k-mesh, at points where the ground state's bands lie at or near their edges, and where its own levels pointed to a narrower gap. So a place that symmetry doesn't fix is usually taken from those bands, and is only rough.", "The change that spin–orbit coupling makes to the gap is from HSE06 made self-consistent with it.", "Coordinates of k are in the reciprocal axes of the conventional cell."], "structure": {"cell": {"a": 4.019, "b": 10.726, "c": 10.5}, "sites": [["Sn", "4c", 0, 0.182, 0.25], ["In", "8f", 0, 0.1379, 0.5668], ["O", "4c", 0, 0.7451, 0.25], ["O", "8f", 0, 0.0503, 0.1158], ["O", "8f", 0, 0.2995, 0.0866]], "relaxed_in": "r²SCAN", "starting_structure": "a guess, made by putting other elements into a known structure and scaling its cell"}, "values": {"band_gap_eV": 2.92, "gap_type": "indirect", "valence_top_at": "near k = (0.42, 1, 0)", "conduction_bottom_at": "Γ", "least_direct_gap_eV": 3.04, "least_direct_gap_at": "Γ", "band_gap_with_spin_orbit_eV": 2.92, "least_direct_gap_with_spin_orbit_eV": 3.04}, "ground_state": {"method": "r²SCAN", "program": "dft", "energy_above_hull_meV_per_atom": 58, "band_gap_eV": 1.99, "band_gap_with_spin_orbit_eV": 1.99, "magnetic_order": "none"}, "run_times": {"this_property": ["HSE06 single point with band energies, 2 runs (16 atoms): 16 s (24 k-points, bands at 1 k-point) and 29 s (81 k-points, bands at 3 k-points) on 16 vCPUs (AMD EPYC).", "HSE06+SOC single point with band energies (16 atoms, 24 k-points, bands at 1 k-point): 2.1 min on 16 vCPUs (AMD EPYC).", "Together these used 45 vCPU-minutes."]}}